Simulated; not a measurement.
{"subject": "Diffusion of S in place of Si, with one Si vacancy, along the coincidence interface of C54 TiSi2(001) with N-terminated wurtzite AlN(000-1)", "series": ["Vacancies, alone or with a guest, diffusing along the coincidence interface of C54 TiSi2(001) with N-terminated wurtzite AlN(000-1), in which the moving element changes", "Diffusion of S in place of Si, with one Si vacancy, along interfaces of TiSi2 (C54), in which the liner or cap changes"], "method": "Plane-wave PAW r²SCAN, at a cutoff of 510 eV, with no spin–orbit coupling, zero-point energy, tunnelling or entropy. The periodic cell has 153 sites and one defect, 9.5 Å from its images. Its size is fixed, as are the atoms at its second interface, 15.0 Å away through the TiSi2 and 10.1 Å on the other side. The perfect crystal's cell has 96 sites, and meshes that are about as dense. A learned potential proposed the defect's forms and the hops between them, some of several atoms at once, from 4.5 Å into the TiSi2, where heights are negative, to 1.0 Å beyond the interface. The guest wasn't tried on the sites of the AlN or inside that, where it may lie lower. An optimiser of ours then relaxed on r²SCAN's forces the forms that might be lowest, and the forms and saddles of the lowest routes, aiming at 0.03 eV/Å, on 6 k-points and with a Gaussian smearing of 0.25 eV. Those runs had no spin. It passed by those of the host's hops that the potential, corrected by the case's DFT results, put about 0.3 eV or more under their route's top. Hops in which atoms pass from site to site in a ring round the cell, or that take an antisite about half its width from the rest of the defect, were left out. Each relaxed hop was traced from end to end, in steps that move no atom by more than about 1 Å, so a short one may have no points but its ends and its top. No frequencies were calculated. Each energy is a single point on 28 k-points, with a search for lower electronic states, extrapolated from a smearing of 0.15 eV. There the program solves a few k-points and interpolates to the rest, and the search's trials take a coarser mesh. The other methods are such single points on r²SCAN's deciding structures, on 28 k-points, scaled to their own volume of TiSi2: PBEsol (480 eV, lengths × 0.996) and RPBE (480 eV, lengths × 1.0114). Lengths, charges and moments are r²SCAN's. A route is a chain of hops that carries S on without end, at least partly along the named direction, and its migration barrier is its highest point over that defect's lowest form. A guest and its vacancy or extra atom travel together, within about half the cell's width, so routes on which they part are left out. Of the host's atoms only Si was sent from site to site, so forms and routes with antisites weren't sought, though any that turned up count. They could raise or lower the barrier. Each migration barrier counts from the lowest state in its own cell, so where the interface binds the mover it can have a higher one than the crystal and still carry more.", "known_errors": "In random cases without a gap, a second search, twice as hard and on another potential, changed the easiest direction's value by 0.03 eV on average (2% of the mean value), and by over 0.1 eV in 4 of 32, and the other direction's by 0.02 eV on average (1% of the mean value), and by over 0.1 eV in 3 of 32. In tests, mostly of metals' grain boundaries, a new search in a cell of about twice the area changed the easiest direction's value by 0.15 eV on average (8% of the mean value), and by over 0.1 eV in 7 of 12, and the other direction's by 0.13 eV on average (6% of the mean value), and by over 0.1 eV in 3 of 11. One ordered boundary or interface at 0 K isn't a real one, which is more disordered and has many routes. ", "lab_check": "This sort missed its lab check, of activation energies along wires' interfaces. Differences between liners or caps were off by 0.39 eV, or 128% of their measured size. Real liners and caps are often amorphous, and ours are crystals.", "clean_interface": {"method": "r²SCAN", "surface_cells_of_wire_and_partner": [4, 9], "angle_between_their_shortest_lattice_vectors_deg": 0.1, "wire_strain_percent": 0, "partner_principal_strains_percent": [2.5, 1.9], "wire_thickness_A": 15.0, "partner_thickness_A": 10.2, "wire_atoms_in_a_full_layer": 12, "wire_atoms_added_at_the_interface": -3, "wires_outer_layers": [{"atoms": 9, "spacing_from_the_partners_first_layer_A": 1.87}], "pairs_across_the_interface": {"Si-Al": {"shortest_A": 2.66, "within_2.78_A": {"pairs_per_nm2": 6.4, "mean_A": 2.73}}, "Si-N": {"shortest_A": 1.81, "within_2.18_A": {"pairs_per_nm2": 7.6, "mean_A": 1.86}}, "Ti-Al": {"shortest_A": 2.98, "within_3.37_A": {"pairs_per_nm2": 11.4, "mean_A": 3.1}}, "Ti-N": {"shortest_A": 2.06, "within_2.77_A": {"pairs_per_nm2": 3.8, "mean_A": 2.1}}}, "work_of_parting_one_layer_within_the_wire_J_m2": 2.98, "found_by": "learned potentials' searches over translations and the number of the wire's formula units, with the lowest forms relaxed in r²SCAN. The orientation and termination were chosen, and the interface was kept sharp.", "antisites": "Unlike atoms of the wire have changed places beside the clean interface, so some may lie on the other element's sites. Sites here are named by their atoms in the clean cell. So a guest or vacancy in such an atom's place is really on the other sublattice, and its binding includes that antisite's removal, while the other element in its place restores the crystal's order."}, "in_the_perfect_crystal": [{"defect": "S in place of Si, with one Si vacancy", "searched": {"PET-MAD": {"starts": 48, "forms": 20, "paths": 64}, "r²SCAN": {"forms": 6, "paths": 5, "further_tops_looked_at": 1}}, "forms": [{"form": "A", "S": {"neighbours_A": {"Ti": [2.46, 2.48, 2.57, 2.7, 2.75], "Si": [2.64, 2.71, 2.86, 2.94]}, "next_atom_beyond_those_A": 3.18, "Voronoi_volume_A3": 15.5, "from_the_nearest_Si_site_A": 0.05, "Bader_charge_e": -1.17}, "emptiest_Si_site_before_it_was_emptied": {"neighbours_A": {"Si": [2.52, 2.52, 2.67, 2.79, 2.79, 3.19, 3.19, 3.19, 3.19], "Ti": [2.55, 2.55, 2.74, 2.74, 2.78]}, "next_atom_beyond_those_A": 4.18, "Voronoi_volume_A3": 13.9}, "nearest_atom_to_that_site_now_A": 2.47, "S_to_that_A": 2.49, "over_the_lowest_form_eV": {"r²SCAN": 0.0}}, {"form": "B", "S": {"neighbours_A": {"Ti": [2.43, 2.5, 2.6, 2.65, 2.85], "Si": [2.55, 2.74, 2.83, 2.99]}, "next_atom_beyond_those_A": 3.14, "Voronoi_volume_A3": 15.2, "from_the_nearest_Si_site_A": 0.17, "Bader_charge_e": -1.19}, "emptiest_Si_site_before_it_was_emptied": {"neighbours_A": {"Si": [2.52, 2.52, 2.67, 2.79, 2.79, 3.19, 3.19, 3.19, 3.19], "Ti": [2.55, 2.55, 2.74, 2.74, 2.78]}, "next_atom_beyond_those_A": 4.18, "Voronoi_volume_A3": 13.9}, "nearest_atom_to_that_site_now_A": 2.5, "S_to_that_A": 2.62, "over_the_lowest_form_eV": {"r²SCAN": 0.19}}, {"form": "C", "S": {"neighbours_A": {"Ti": [2.51, 2.51, 2.6, 2.6, 2.85], "Si": [2.58, 2.58, 2.97, 2.97]}, "next_atom_beyond_those_A": 3.21, "Voronoi_volume_A3": 15.7, "from_the_nearest_Si_site_A": 0.16, "Bader_charge_e": -1.16}, "emptiest_Si_site_before_it_was_emptied": {"neighbours_A": {"Si": [2.52, 2.52, 2.67, 2.79, 2.79, 3.19, 3.19, 3.19, 3.19], "Ti": [2.55, 2.55, 2.74, 2.74, 2.78]}, "next_atom_beyond_those_A": 4.18, "Voronoi_volume_A3": 13.9}, "nearest_atom_to_that_site_now_A": 2.52, "S_to_that_A": 2.52, "over_the_lowest_form_eV": {"r²SCAN": 0.5}}, {"form": "D", "S": {"neighbours_A": {"Ti": [2.47, 2.48, 2.63, 2.67, 2.74], "Si": [2.62, 2.64, 2.76, 2.92, 2.93]}, "next_atom_beyond_those_A": 3.21, "Voronoi_volume_A3": 14.2, "from_the_nearest_Si_site_A": 0.04, "Bader_charge_e": -1.15}, "emptiest_Si_site_before_it_was_emptied": {"neighbours_A": {"Si": [2.52, 2.52, 2.67, 2.79, 2.79, 3.19, 3.19, 3.19, 3.19], "Ti": [2.55, 2.55, 2.74, 2.74, 2.78]}, "next_atom_beyond_those_A": 4.18, "Voronoi_volume_A3": 13.9}, "nearest_atom_to_that_site_now_A": 2.52, "S_to_that_A": 4.72, "over_the_lowest_form_eV": {"r²SCAN": 0.61}}], "main_hops": [{"hop": 1, "between_forms": ["B", "B"], "atoms_that_move_A": [["S", 2.46]], "S_at_the_top": {"neighbours_A": {"Si": [2.39, 2.58], "Ti": [2.44, 2.45, 2.47, 2.64]}, "next_atom_beyond_those_A": 3.27, "Voronoi_volume_A3": 16.6, "Bader_charge_e": -1.28}, "top_over_its_two_ends_eV": {"r²SCAN": [0.43, 0.43]}, "top_over_the_lowest_form_eV": {"r²SCAN": 0.62}}, {"hop": 2, "between_forms": ["one that isn't listed", "D"], "atoms_that_move_A": [["Si", 2.58]], "Si_at_the_top": {"neighbours_A": {"Si": [2.29, 2.45], "Ti": [2.51, 2.51, 2.61, 2.69]}, "next_atom_beyond_those_A": 3.24, "Voronoi_volume_A3": 16.7, "Bader_charge_e": -0.71}, "top_over_the_lowest_form_eV": {"r²SCAN": 0.89}}, {"hop": 3, "between_forms": ["C", "D"], "atoms_that_move_A": [["Si", 2.57]], "Si_at_the_top": {"neighbours_A": {"Si": [2.3, 2.39], "Ti": [2.5, 2.52, 2.55, 2.73]}, "next_atom_beyond_those_A": 3.14, "Voronoi_volume_A3": 16.7, "Bader_charge_e": -0.75}, "top_over_its_two_ends_eV": {"r²SCAN": [0.39, 0.29]}, "top_over_the_lowest_form_eV": {"r²SCAN": 0.89}}], "lowest_route_in_any_direction": {"hops_in_a_repeat": 18, "repeat_A": 4.78, "highest_hop": 3, "migration_barrier_eV": {"r²SCAN": 0.89, "PBEsol": 0.98, "RPBE": 0.88}}}], "at_the_interface": [{"defect": "S in place of Si, with one Si vacancy", "searched": {"PET-MAD": {"starts": 202, "forms": 215, "paths": 554}, "r²SCAN": {"forms": 56, "paths": 31, "further_tops_looked_at": 33}}, "forms": [{"form": "A", "S": {"height_A": -2.9, "neighbours_A": {"Si": [2.33, 2.74, 2.76, 2.98], "Ti": [2.5, 2.55, 2.55, 2.57]}, "next_atom_beyond_those_A": 3.07, "Voronoi_volume_A3": 15.8, "from_the_nearest_Si_site_A": 0.15, "Bader_charge_e": -1.27}, "emptiest_Si_site_before_it_was_emptied": {"height_A": -3.23, "neighbours_A": {"Ti": [2.42, 2.43, 2.76, 2.78, 2.84], "Si": [2.47, 2.62, 2.83, 2.84, 2.92]}, "next_atom_beyond_those_A": 3.08, "Voronoi_volume_A3": 14.2}, "nearest_atom_to_that_site_now_A": 1.47, "S_to_that_A": 5.42, "host_atoms_well_off_their_sites": 1, "over_the_lowest_form_eV": {"r²SCAN": 0.0}}, {"form": "B", "S": {"height_A": -2.94, "neighbours_A": {"Si": [2.36, 2.71, 2.73, 2.98], "Ti": [2.5, 2.52, 2.54, 2.57]}, "next_atom_beyond_those_A": 3.04, "Voronoi_volume_A3": 15.6, "from_the_nearest_Si_site_A": 0.11, "Bader_charge_e": -1.25}, "emptiest_Si_site_before_it_was_emptied": {"height_A": -3.23, "neighbours_A": {"Ti": [2.42, 2.43, 2.76, 2.78, 2.86], "Si": [2.46, 2.63, 2.83, 2.83, 2.89]}, "next_atom_beyond_those_A": 3.07, "Voronoi_volume_A3": 14.2}, "nearest_atom_to_that_site_now_A": 1.44, "S_to_that_A": 5.43, "host_atoms_well_off_their_sites": 1, "over_the_lowest_form_eV": {"r²SCAN": 0.03}}, {"form": "C", "S": {"height_A": -2.88, "neighbours_A": {"Si": [2.39, 2.72, 2.79, 3.0, 3.03], "Ti": [2.5, 2.53, 2.57, 2.61]}, "next_atom_beyond_those_A": 3.28, "Voronoi_volume_A3": 16.0, "from_the_nearest_Si_site_A": 0.52, "Bader_charge_e": -1.22}, "emptiest_Si_site_before_it_was_emptied": {"height_A": -3.23, "neighbours_A": {"Ti": [2.42, 2.43, 2.76, 2.78, 2.86], "Si": [2.46, 2.63, 2.83, 2.83, 2.89]}, "next_atom_beyond_those_A": 3.07, "Voronoi_volume_A3": 14.2}, "nearest_atom_to_that_site_now_A": 2.13, "S_to_that_A": 4.63, "host_atoms_well_off_their_sites": 2, "over_the_lowest_form_eV": {"r²SCAN": 0.77}}, {"form": "D", "S": {"height_A": -1.95, "neighbours_A": {"Si": [2.2, 2.2]}, "next_atom_beyond_those_A": 2.63, "Voronoi_volume_A3": 19.7, "from_the_nearest_Si_site_A": 1.56, "Bader_charge_e": -1.44}, "emptiest_Si_site_before_it_was_emptied": {"height_A": -0.78, "neighbours_A": {"N": [1.81]}, "next_atom_beyond_those_A": 2.44, "Voronoi_volume_A3": 15.4}, "nearest_atom_to_that_site_now_A": 1.99, "S_to_that_A": 2.35, "over_the_lowest_form_eV": {"r²SCAN": 1.46}}, {"form": "E", "S": {"height_A": -3.14, "neighbours_A": {"Ti": [2.46, 2.63, 2.68, 2.85], "Si": [2.47, 2.75, 2.87, 2.96, 2.99, 3.14, 3.18, 3.19]}, "next_atom_beyond_those_A": 4.05, "Voronoi_volume_A3": 16.8, "from_the_nearest_Si_site_A": 0.31, "Bader_charge_e": -1.06}, "emptiest_Si_site_before_it_was_emptied": {"height_A": -0.78, "neighbours_A": {"N": [1.81]}, "next_atom_beyond_those_A": 2.44, "Voronoi_volume_A3": 15.4}, "nearest_atom_to_that_site_now_A": 1.97, "S_to_that_A": 3.52, "over_the_lowest_form_eV": {"r²SCAN": 1.49}}], "main_hops": [{"hop": 1, "between_forms": ["E", "D"], "atoms_that_move_A": [["S", 1.76]], "S_at_the_top": {"height_A": -2.13, "neighbours_A": {"Si": [2.35, 2.38, 2.81], "Ti": [2.58, 2.9]}, "next_atom_beyond_those_A": 3.0, "Voronoi_volume_A3": 18.9, "Bader_charge_e": -1.12}, "top_over_its_two_ends_eV": {"r²SCAN": [0.28, 0.32]}, "top_over_the_lowest_form_eV": {"r²SCAN": 1.77}}, {"hop": 2, "between_forms": ["one that isn't listed", "one that isn't listed"], "atoms_that_move_A": [["Si", 2.96], ["Si", 1.61]], "Si_at_the_top": {"height_A": -3.03, "neighbours_A": {"S": [2.35], "Ti": [2.38, 2.45, 2.54, 2.58], "Si": [2.58, 2.65, 2.89]}, "next_atom_beyond_those_A": 3.05, "Voronoi_volume_A3": 15.1, "Bader_charge_e": -0.4}, "top_over_the_lowest_form_eV": {"r²SCAN": 2.08}}, {"hop": 3, "between_forms": ["one that isn't listed", "one that isn't listed"], "atoms_that_move_A": [["Si", 2.97], ["Si", 1.57]], "Si_at_the_top": {"height_A": -3.05, "neighbours_A": {"S": [2.36], "Ti": [2.38, 2.46, 2.56, 2.59], "Si": [2.63, 2.65, 2.88]}, "next_atom_beyond_those_A": 3.0, "Voronoi_volume_A3": 15.2, "Bader_charge_e": -0.41}, "top_over_the_lowest_form_eV": {"r²SCAN": 2.13}}, {"hop": 4, "between_forms": ["C", "E"], "atoms_that_move_A": [["Si", 3.15], ["Si", 0.89], ["Ti", 0.87]], "Si_at_the_top": {"height_A": -1.81, "neighbours_A": {"Si": [2.33, 2.37, 2.49], "Ti": [2.49, 2.51]}, "next_atom_beyond_those_A": 3.12, "Voronoi_volume_A3": 17.4, "Bader_charge_e": -0.59}, "top_over_its_two_ends_eV": {"r²SCAN": [1.39, 0.66]}, "top_over_the_lowest_form_eV": {"r²SCAN": 2.15}}], "lowest_route_along_[110]": {"hops_in_a_repeat": 32, "repeat_A": {"[110]": 4.8, "the normal to [110]": 8.26}, "highest_hop": 4, "migration_barrier_eV": {"r²SCAN": 2.15, "PBEsol": 2.31, "RPBE": 1.96}}, "lowest_route_along_the_normal_to_[110]": {"hops_in_a_repeat": 32, "repeat_A": {"[110]": 4.8, "the normal to [110]": 8.26}, "highest_hop": 4, "migration_barrier_eV": {"r²SCAN": 2.15, "PBEsol": 2.31, "RPBE": 1.96}}}], "result": {"in the perfect crystal": {"migration_barrier_eV": {"r²SCAN": 0.89, "PBEsol": 0.98, "RPBE": 0.88}}, "along [110]": {"migration_barrier_eV": {"r²SCAN": 2.15, "PBEsol": 2.31, "RPBE": 1.96}}, "along the normal to [110]": {"migration_barrier_eV": {"r²SCAN": 2.15, "PBEsol": 2.31, "RPBE": 1.96}}, "segregation_energy_eV_negative_if_bound": {"r²SCAN": -2.09, "PBEsol": -2.07, "RPBE": -1.87}, "easiest_top_over_the_lowest_state_in_the_perfect_crystal_eV": {"r²SCAN": 0.06, "PBEsol": 0.23, "RPBE": 0.08}, "easiest_direction_less_the_perfect_crystal_eV": {"r²SCAN": 1.26, "PBEsol": 1.33, "RPBE": 1.08}, "agreement": "The methods agree on the sign. In r²SCAN, PBEsol and RPBE the migration barrier is higher along the interface. They span 0.25 eV, or 19% of the largest.", "with_the_segregation_energy_counted": {"about": "That difference plus the segregation energy is the change in the activation energy of the flux that this defect carries, while it's dilute and in equilibrium with the perfect crystal. A strongly bound one soon fills its sites, and then gains less. Another defect may carry more.", "easiest_direction_less_the_perfect_crystal_eV": {"r²SCAN": -0.83, "PBEsol": -0.75, "RPBE": -0.8}, "agreement": "The methods agree on the sign. In r²SCAN, PBEsol and RPBE that flux has a lower activation energy along the interface. They span 0.08 eV, or 10% of the largest."}, "log10_rates": {"about": "The common logarithm of (kT/h) exp(−E/kT), per second, with that migration barrier as E. The prefactor is assumed, and entropies and correlation are left out, so it may be off by a few powers of ten. It's for a defect that is already there.", "at_100_C": {"easiest direction": {"r²SCAN": -16.1, "PBEsol": -18.3, "RPBE": -13.6, "spread": 4.7}, "perfect crystal": {"r²SCAN": 0.9, "PBEsol": -0.3, "RPBE": 1.0, "spread": 1.3}}, "at_400_C": {"easiest direction": {"r²SCAN": -2.9, "PBEsol": -4.1, "RPBE": -1.5, "spread": 2.6}, "perfect crystal": {"r²SCAN": 6.5, "PBEsol": 5.8, "RPBE": 6.6, "spread": 0.8}}}}, "structures": {"of": "S in place of Si, with one Si vacancy, at the interface, relaxed in r²SCAN", "cell_A": [[9.5153, 0.0, 0.0], [4.7153, 8.2648, 0.0], [1.3035, 1.5472, 25.1302]], "interface_at_z_A": 12.57, "symbols": "Ti Ti Ti Ti N N N N N N N N N Al Al Al Al Al Al Al Al Al Si Si Si Si Si Si Si Si Ti Ti Ti Ti Ti Ti Ti Ti Ti Ti Ti Ti Ti Ti Ti Ti Ti Ti Ti Ti Ti Ti Ti N N N N N N N N N Al Al Al Al Al Al Al Al Al N N N N N N N N N Al Al Al Al Al Al Al Al Al N N N N N N N N N Al Al Al Al Al Al Al Al Al Si Si Si Si Si Si Si Si Si Si Si Si Si Si Si Si Si Si Si Si Si Si Si Si Si Si Si Si Si Si Si Si Si Si Si Si Si Si Si Si Si Si Si Si S", "lowest_form_A": [[10.91, 2.66, 24.01], [6.25, 2.65, 23.95], [13.3, 6.86, 24.0], [8.53, 6.82, 24.01], [9.99, 7.76, 20.85], [8.43, 5.04, 20.83], [6.84, 2.28, 20.96], [6.82, 7.77, 20.88], [5.26, 5.02, 20.75], [3.68, 2.25, 20.75], [13.16, 7.75, 20.98], [11.58, 5.03, 20.73], [10.03, 2.28, 20.96], [10.04, 5.92, 21.36], [8.44, 3.24, 21.49], [11.55, 8.68, 21.51], [6.82, 5.91, 21.4], [5.18, 3.23, 21.4], [8.42, 8.72, 21.41], [13.19, 5.83, 21.39], [11.7, 3.24, 21.38], [14.78, 8.69, 21.55], [6.07, 8.25, 24.02], [8.46, 9.47, 23.87], [11.07, 8.27, 23.99], [13.36, 9.54, 24.12], [3.76, 4.09, 23.59], [6.24, 5.48, 23.87], [8.57, 3.92, 23.98], [10.75, 5.46, 23.88], [13.19, 7.31, 1.1], [8.42, 7.32, 0.95], [10.83, 3.19, 0.85], [6.07, 3.19, 0.96], [6.03, 7.34, 3.12], [10.8, 7.32, 3.16], [3.68, 3.18, 3.13], [8.43, 3.2, 3.13], [4.86, 5.25, 5.27], [9.62, 5.25, 5.24], [2.49, 1.16, 5.23], [7.24, 1.14, 5.25], [7.2, 5.28, 7.39], [11.96, 5.3, 7.51], [4.86, 1.12, 7.54], [9.67, 1.09, 7.48], [6.14, 3.42, 9.56], [10.64, 2.88, 9.6], [8.19, 7.38, 9.56], [13.29, 7.35, 9.56], [8.37, 3.17, 11.49], [11.62, 8.66, 11.42], [9.98, 5.97, 11.35], [9.99, 5.94, 13.53], [8.46, 3.17, 13.56], [11.67, 8.63, 13.54], [6.83, 5.92, 13.32], [5.28, 3.1, 13.46], [8.44, 8.7, 13.44], [3.69, 5.93, 13.44], [2.13, 3.24, 13.44], [5.28, 8.71, 13.29], [10.07, 7.75, 14.01], [8.45, 5.0, 13.98], [6.94, 2.19, 14.04], [6.84, 7.76, 13.88], [5.27, 4.98, 13.92], [3.68, 2.25, 14.02], [13.23, 7.77, 14.0], [11.57, 5.07, 14.05], [10.05, 2.27, 13.98], [10.02, 7.78, 15.93], [8.42, 5.01, 15.91], [6.87, 2.24, 15.93], [6.83, 7.76, 15.82], [5.27, 5.0, 15.84], [3.68, 2.26, 15.9], [13.23, 7.76, 15.9], [11.61, 5.02, 15.94], [10.06, 2.24, 15.89], [10.0, 5.94, 16.45], [8.45, 3.17, 16.46], [11.61, 8.68, 16.48], [6.85, 5.94, 16.44], [5.29, 3.16, 16.45], [8.41, 8.67, 16.45], [3.7, 5.94, 16.46], [2.1, 3.17, 16.47], [5.27, 8.69, 16.49], [10.01, 5.94, 18.35], [8.45, 3.17, 18.4], [11.61, 8.69, 18.42], [6.84, 5.95, 18.34], [5.29, 3.17, 18.35], [8.4, 8.68, 18.35], [13.2, 5.95, 18.35], [11.6, 3.17, 18.36], [14.76, 8.7, 18.41], [10.0, 7.77, 18.93], [8.43, 5.02, 18.92], [6.86, 2.26, 18.98], [6.83, 7.77, 18.97], [5.27, 5.02, 18.89], [3.69, 2.25, 18.89], [13.18, 7.76, 19.01], [11.6, 5.03, 18.86], [10.04, 2.26, 19.0], [6.0, 5.93, 0.99], [1.39, 0.46, 0.96], [10.78, 5.93, 1.01], [6.1, 0.44, 1.01], [3.64, 1.8, 0.91], [3.73, 4.58, 0.97], [8.43, 1.79, 1.01], [8.49, 4.58, 0.97], [6.08, 4.58, 3.11], [8.39, 5.93, 3.11], [10.86, 4.55, 3.1], [3.63, 5.89, 3.17], [3.74, 0.47, 3.1], [6.01, 1.8, 3.12], [8.48, 0.48, 3.16], [1.26, 1.82, 3.08], [7.21, 3.88, 5.24], [7.26, 6.66, 5.23], [2.45, 3.87, 5.31], [12.0, 6.63, 5.31], [9.57, 8.03, 5.31], [4.9, 2.51, 5.31], [4.81, 8.0, 5.27], [9.66, 2.5, 5.26], [7.21, 2.55, 7.36], [9.63, 3.85, 7.4], [2.56, 2.56, 7.46], [4.76, 3.84, 7.42], [9.47, 6.61, 7.35], [12.09, 8.05, 7.34], [4.87, 6.63, 7.38], [7.22, 8.01, 7.29], [8.13, 1.74, 9.41], [8.6, 4.66, 9.43], [3.81, 2.06, 9.94], [3.78, 4.66, 9.69], [10.75, 7.36, 9.16], [5.96, 5.92, 9.57], [5.52, 2.54, 11.75], [9.47, 0.85, 11.55], [8.99, 8.62, 11.69], [11.58, 3.72, 11.68], [12.65, 5.94, 11.69], [7.34, 5.61, 11.52], [5.96, 8.65, 9.67]], "top_of_the_easiest_route_A": [[10.91, 2.66, 24.01], [6.25, 2.65, 23.95], [13.3, 6.86, 24.0], [8.53, 6.82, 24.01], [9.99, 7.76, 20.85], [8.43, 5.04, 20.83], [6.84, 2.28, 20.96], [6.82, 7.77, 20.88], [5.26, 5.02, 20.75], [3.68, 2.25, 20.75], [13.16, 7.75, 20.98], [11.58, 5.03, 20.73], [10.03, 2.28, 20.96], [10.04, 5.92, 21.36], [8.44, 3.24, 21.49], [11.55, 8.68, 21.51], [6.82, 5.91, 21.4], [5.18, 3.23, 21.4], [8.42, 8.72, 21.41], [13.19, 5.83, 21.39], [11.7, 3.24, 21.38], [14.78, 8.69, 21.55], [6.07, 8.25, 24.02], [8.46, 9.47, 23.87], [11.07, 8.27, 23.99], [13.36, 9.54, 24.12], [3.76, 4.09, 23.59], [6.24, 5.48, 23.87], [8.57, 3.92, 23.98], [10.75, 5.46, 23.88], [13.26, 7.44, 1.09], [8.49, 7.44, 0.95], [10.9, 3.3, 0.85], [6.14, 3.32, 0.96], [6.14, 7.48, 3.12], [10.9, 7.47, 3.15], [3.79, 3.33, 3.11], [8.54, 3.35, 3.12], [5.02, 5.5, 5.24], [9.77, 5.5, 5.25], [2.65, 1.4, 5.25], [7.42, 1.38, 5.24], [7.38, 5.53, 7.38], [12.24, 5.54, 7.47], [5.07, 1.41, 7.55], [9.76, 1.39, 7.48], [6.27, 3.83, 9.5], [11.2, 3.93, 9.61], [8.51, 7.56, 9.53], [13.42, 7.55, 9.52], [8.41, 3.09, 11.39], [11.51, 8.25, 11.5], [9.9, 5.81, 11.58], [9.96, 5.74, 13.62], [8.34, 3.03, 13.49], [11.6, 8.53, 13.54], [6.78, 5.8, 13.32], [5.21, 3.01, 13.67], [8.37, 8.55, 13.48], [3.6, 5.72, 13.32], [1.99, 2.94, 13.45], [5.17, 8.52, 13.45], [10.03, 7.6, 14.05], [8.36, 4.84, 14.0], [6.78, 2.11, 14.03], [6.77, 7.62, 13.95], [5.21, 4.82, 13.92], [3.66, 2.13, 14.03], [13.13, 7.58, 14.02], [11.54, 4.82, 14.02], [9.88, 2.1, 14.08], [9.97, 7.67, 15.94], [8.35, 4.89, 15.92], [6.84, 2.13, 15.96], [6.78, 7.66, 15.87], [5.22, 4.95, 15.87], [3.6, 2.13, 15.94], [13.15, 7.64, 15.92], [11.58, 4.88, 15.91], [9.96, 2.14, 15.95], [9.96, 5.82, 16.43], [8.38, 3.07, 16.52], [11.56, 8.58, 16.5], [6.79, 5.84, 16.46], [5.23, 3.08, 16.36], [8.37, 8.57, 16.47], [3.65, 5.82, 16.48], [2.04, 3.05, 16.5], [5.2, 8.57, 16.51], [9.98, 5.88, 18.34], [8.42, 3.12, 18.43], [11.58, 8.63, 18.43], [6.82, 5.89, 18.36], [5.26, 3.12, 18.32], [8.38, 8.62, 18.37], [13.16, 5.89, 18.37], [11.57, 3.11, 18.38], [14.73, 8.63, 18.43], [9.98, 7.71, 18.93], [8.41, 4.97, 18.92], [6.82, 2.21, 18.97], [6.81, 7.72, 18.97], [5.24, 4.96, 18.88], [3.67, 2.21, 18.87], [13.15, 7.71, 19.01], [11.57, 4.97, 18.87], [10.01, 2.21, 19.0], [6.07, 6.06, 0.98], [1.46, 0.57, 0.95], [10.84, 6.05, 1.01], [6.16, 0.56, 1.0], [3.7, 1.91, 0.91], [3.8, 4.7, 0.95], [8.5, 1.92, 1.0], [8.56, 4.71, 0.96], [6.19, 4.74, 3.1], [8.49, 6.08, 3.12], [10.96, 4.7, 3.09], [3.74, 6.04, 3.16], [3.84, 0.62, 3.09], [6.14, 1.95, 3.11], [8.59, 0.62, 3.14], [1.37, 1.96, 3.08], [7.36, 4.12, 5.22], [7.43, 6.92, 5.23], [2.6, 4.12, 5.26], [12.18, 6.88, 5.26], [9.72, 8.28, 5.28], [5.06, 2.72, 5.26], [4.96, 8.27, 5.26], [9.83, 2.74, 5.25], [7.51, 2.86, 7.34], [9.81, 4.11, 7.41], [2.73, 2.83, 7.44], [5.04, 4.05, 7.29], [9.76, 6.95, 7.36], [12.11, 8.26, 7.37], [5.1, 6.97, 7.34], [7.32, 8.28, 7.37], [10.93, 0.48, 9.73], [8.75, 4.88, 9.45], [3.29, 1.92, 9.67], [10.92, 6.59, 9.41], [12.07, 9.74, 9.35], [6.28, 6.39, 9.52], [5.34, 1.88, 10.76], [9.62, 0.7, 11.71], [8.96, 8.33, 11.81], [11.03, 2.78, 11.72], [12.47, 5.92, 11.58], [7.27, 5.46, 11.54], [3.94, 4.98, 9.67]]}, "run_times": ["search for forms and paths on the learned potential PET-MAD (152 atoms): 2,845 s on 16 vCPUs (Intel Xeon).", "r²SCAN relaxations of forms, paths and saddles in the DFT code, 22 runs (152 atoms): 12 to 207 s each on one H100.", "force constants on the learned potential PET-MAD, from which DFT's optimiser starts, 17 runs (152 atoms): 63 to 263 s each on 8 vCPUs (AMD EPYC, Intel Xeon).", "search for forms and paths on the learned potential PET-MAD, 15 runs (95 to 152 atoms): 2 to 1,336 s each on 8 vCPUs (AMD EPYC, Intel Xeon).", "r²SCAN single point, with a search for lower electronic states, in the DFT code, 10 runs (152 to 153 atoms): 44 to 91 s each on one H100.", "PBEsol stresses of the perfect crystal, for its lattice, in the DFT code (6 atoms): 76 s on 16 vCPUs (AMD EPYC).", "PBEsol single point, with a search for lower electronic states, in the DFT code, 5 runs (152 to 153 atoms): 24 to 37 s each on one H100.", "RPBE stresses of the perfect crystal, for its lattice, in the DFT code (6 atoms): 59 s on 16 vCPUs (AMD EPYC).", "RPBE single point, with a search for lower electronic states, in the DFT code, 5 runs (152 to 153 atoms): 23 to 30 s each on one H100.", "r²SCAN relaxations of forms, paths and saddles in the DFT code, 10 runs (95 atoms): 203 to 679 s each on 8 vCPUs (AMD EPYC 9755).", "r²SCAN single point, with a search for lower electronic states, in the DFT code, 8 runs (95 to 96 atoms): 461 to 672 s each on 8 vCPUs (AMD EPYC, AMD EPYC 9755).", "PBEsol single point, with a search for lower electronic states, in the DFT code, 4 runs (95 to 96 atoms): 241 to 299 s each on 8 vCPUs (AMD EPYC, AMD EPYC 9755).", "RPBE single point, with a search for lower electronic states, in the DFT code, 4 runs (95 to 96 atoms): 206 to 296 s each on 8 vCPUs (AMD EPYC, AMD EPYC 9755)."]}